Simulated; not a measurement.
{"film": "amorphous In–Ga–Zn oxide (In:Ga:Zn = 1:1:4)", "defect": "one added O", "series": "Added O atoms in amorphous In–Ga–Zn oxide (In:Ga:Zn = 1:1:4), from site to site", "method": "Plane-wave PAW DFT in our DFT code, at the one k-point (¼, ¼, ¼) and at the film's own fixed lattice. r²SCAN found the structures, with the middle of a smooth cutoff at 330 eV in the searches and then at 540 eV. HSE06, DD-PBE0 and HISS are single points at those structures, at 510 eV. DD-PBE0 has 1/ε∞ = 0.272 of exact exchange, by the film's calculated ε∞, and HISS is a double range-separated hybrid. An even number of electrons was relaxed without spin, and then tested for a lower magnetic state in r²SCAN, but in the hybrids only at a peroxide's saddles with a narrow gap. \"HSE06, relaxed\" is no single point, but has each structure converged again in HSE06. At each charge DFT relaxed starting structures about the site. Where a first round of those gave a form of the wanted sort, with an even number of electrons, a learned potential proposed more. The lowest form of that sort was taken, which needn't be the lowest in the cell. Where hops were searched, it then settled, step by step, into any lower minimum that it reaches with its charge kept, either over less than 0.2 eV or, if that minimum is no hop away, by a way no higher than its lowest hop. The film wasn't annealed about it. At −2 the added O is an oxide ion like the rest, and is taken to be the one that is left over when all O are matched to the perfect film's sites by the least movement. At 0 two O are bonded, as a peroxide. The first starts lay within about 3.5 Å of the chosen O, and were followed wherever they relaxed to. The charge −1, which has one hole within 4.2 Å of the added O, was searched from their forms. A single hole counts as trapped if two atoms have at least 0.45 of its spin in r²SCAN, by Hirshfeld's moments. r²SCAN tends to spread a hole, and to distort the film too little about it. It may find none where a hybrid would, and the hybrids' single points may bind one too weakly. That, or a missed form, would make the correlation energy U too low. So a hole was also relaxed in HSE06 directly, with the metals pushed back from one O near the defect, and the spin set there. It began from r²SCAN's lowest minimum, or from the form with no hole, and r²SCAN's starts may include its result. In \"HSE06, relaxed\", levels and comparisons between sites take the lower of the two forms, unless that hole went over 4.2 Å away. Where it's over 0.1 eV the lower, those comparisons leave out the other methods' values that involve this charge, as a film's means always do. They leave out those values in every method where HSE06's hole didn't stay at the defect, and r²SCAN's lies over 0.2 eV above one that spread or went elsewhere. A hop moves the defect by over 1.5 Å, or changes which anions are bonded to each other. It keeps its charge all the way, and in r²SCAN has a barrier back of at least 0.15 eV. Ways on which the charge leaves for a band weren't aimed at, and don't count. An oxide ion often moves by pushing on the next, so any O within 3 Å of it may make that move. But where the spare's own place moves no more than 1.5 Å, it's called a rearrangement, and isn't ranked among the ion's hops. A peroxide's paths were searched without spin, so a lower one on which its two holes part would be missed. A hop's barrier is r²SCAN's highest saddle over the start, with no zero-point energy or correction for images. Where it has several, those within 0.1 eV of that one were tested too, and some lower ones, as where its prefactor is large. So was every saddle at which a peroxide's bond is over 1.6 Å long, or shared with a third O, as the hybrids raise those. Its rate adds the waiting time over any of them that lengthens the wait by a quarter or more in some method. An untested one may still be the slowest. A rate is along that one way, and counts no time in any minimum but the start. A hop's end may fall further. A single hop may be undone, so these aren't the activation energies of diffusion. Climbing-image nudged elastic bands (NEBs) ran towards the likeliest neighbouring minima. A saddle was sought at each hump, and any that converged was relaxed down both sides, until saddles, or NEBs with no hump, joined the two ends, or a few rounds had run. The lowest hops found are given, with each sort of end in turn. Rates are from harmonic transition-state theory with quantum modes and no thermal expansion, times Skodje and Truhlar's tunnelling factor for a parabolic barrier. A prefactor is one saddle's rate divided by exp(−barrier/kT), so it includes the zero-point energy, which the barrier leaves out. Every method's rate has r²SCAN's prefactor, in which any other mode within 15 cm⁻¹ of zero counts as 15. The modes are the whole cell's, at the lower cutoff. Structures and charges are r²SCAN's. A way that was still unjoined after a few rounds of NEBs was dropped, unless those put it under every joined hop, in which case more were run. In, Ga and Zn count as bonded to O, F or N within 2.65, 2.35 and 2.5 Å, and to Cl within 0.35 more. Two anions are bonded within 2.1 Å, or 2.3 with Cl. A metal's count of O leaves out an added O₂. Its bond to O is broken or made if it passes that length by 0.15 Å on both sides.", "film's_making": "The film is modelled by 6 cubic, periodic and stoichiometric cells of 156 atoms, with no surface and no hydrogen of their own. A learned potential cooled each from a melt, at 10 K/ps from 1,900 to 700 K, at no pressure. 2 more of this film's cells were dropped for beginning to crystallise. r²SCAN relaxed the cells to zero pressure, though a cube keeps a shear stress of about 1 GPa, and aged them: it put a vacancy (neutral, and +2) or a proton at each O, or a hydride beside each metal atom, relaxed, undid that and relaxed again, and kept any form that was over 0.04 eV lower with no O–O or metal–metal bond. A wider search can still find lower ones. A sputtered or ALD film isn't made so, and its structure may differ.", "known_errors": "At 14 sites of seven such defects in two compositions, r²SCAN's search was repeated with about twice the starts and paths. Two, of F and Cl in an O's place, found lower starts and hadn't ended. Of the others' 14 lowest barriers, eight stayed within 0.05 eV, and six fell, by 3 to 23%, so a lower hop is often missed. Converged again in cells four times as large, in r²SCAN at the lower cutoff, 13 barriers moved by 0.06 eV (root mean square; 4% of their mean), and one of them by about 20%. Another, which moves 26 atoms, didn't converge there. At the same structures, 94 r²SCAN barriers, none of them O₂'s, differed in VASP by 0.05 eV (root mean square; 4% of their mean), and the oxide ion's by 9%. Against the RPA at the same structures, 131 barriers of F, Cl, N₂ and the oxide ion differed by 8% in r²SCAN, 4% in HSE06, 5% in DD-PBE0 and 14% in HISS (root mean squares, over their mean of 1.3 eV). But 31 of a peroxide were on average 5% under the RPA's in r²SCAN, and 28% over it in HSE06, 33% in DD-PBE0 and 55% in HISS. These defects' prefactors weren't tested, and nor was the harmonic approximation.", "lab_check": "We know of no measured barrier or rate that is surely this defect's, so these values are unchecked.", "cell": {"atoms": "In12 Ga12 Zn48 O84", "side_Å": 12.46, "film's_density_g/cm³": 5.7}, "site": "cell 3, site 128, an O that was chosen at random, apart from its cell's others", "charges": [{"charge": "−2", "start": {"it_is": "an oxide ion", "its_anions": [{"atom": "O", "its_metals_(and_how_many_O_each_has)": "Zn at 1.87 Å (4 O), Zn at 1.95 Å (5 O), In at 2.10 Å (6 O)", "Bader_charge_e": -1.29}]}, "other_charges'_lowest_forms,_with_electrons_at_the_conduction_edge": {"0": {"away_Å": 8.1, "over_this_start,_with_that_move_but_no_barrier_eV": {"r²SCAN": 1.51, "HSE06": 1.97, "DD-PBE0": 2.76, "HISS": 2.87, "HSE06, relaxed": 2.07}}, "−1": {"away_Å": 0.3, "over_this_start,_with_that_move_but_no_barrier_eV": {"r²SCAN": 0.68, "HSE06": 1.13, "DD-PBE0": 1.53, "HISS": 1.59, "HSE06, relaxed": 1.16}}}, "search": "22 relaxations at neighbouring places, 15 NEBs and 17 saddles, some of which may be the same", "hops": [{"hop": "the spare oxide ion moves on", "the_spare's_place_moves,_whichever_O_takes_it,_by_Å": 6.4, "saddles_on_the_way": 2, "film's_change": {"furthest_move": "O by 1.72 Å", "move_over_0.5_Å": "6 O", "bonds_broken": "4 In–O and 1 Zn–O", "bonds_made": "3 In–O and 3 Zn–O"}, "saddle": {"its_unstable_mode_moves_most": "O", "moving_O's_metals": "Zn at 1.98 Å (4 O), Zn at 2.06 Å (5 O), In at 2.25 Å (6 O), In at 2.62 Å (5 O), In at 2.64 Å (6 O)", "atoms_within_3.5_Å_of_the_moving_O_xyz": "O 0.00 0.00 0.00; Zn 0.14 -1.98 -0.02; Zn -0.66 1.94 0.26; In 1.92 0.17 1.17; In -1.35 -0.53 2.18; In -0.38 0.72 -2.51; O 1.28 2.37 0.54; O -1.72 -2.05 0.75; O 1.47 -2.02 1.33; O -1.87 1.62 -1.41; O -1.35 1.46 2.16; In -2.79 -1.08 -0.73; O 3.15 0.33 -0.47; O 1.11 -0.60 -3.07; O 0.14 -3.01 -1.58; O 1.51 1.95 -2.42; Zn 2.67 0.29 -2.24", "imaginary_wavenumber_cm⁻¹": 108}, "end": {"it_is": "an oxide ion", "its_anions": [{"atom": "O", "its_metals_(and_how_many_O_each_has)": "Ga at 1.82 Å (4 O), Zn at 1.91 Å (4 O), Zn at 2.11 Å (5 O)", "Bader_charge_e": -1.31}]}, "end_over_the_start_eV": {"r²SCAN": 0.33, "HSE06": 0.19, "DD-PBE0": 0.18, "HISS": 0.1, "HSE06, relaxed": 0.22}, "barrier_eV": {"r²SCAN": 0.6, "HSE06": 0.5, "DD-PBE0": 0.48, "HISS": 0.4, "HSE06, relaxed": 0.53}, "barrier's_range_across_methods": {"eV": 0.21, "percent_of_their_mean": 41}, "zero-point_change_eV": 0.05, "rates": {"100 °C": {"prefactor_THz": 1.2, "log10_of_the_rate_per_second": {"r²SCAN": 3.9, "HSE06": 5.3, "DD-PBE0": 5.5, "HISS": 6.7, "HSE06, relaxed": 5.0}, "range_in_decades": 2.8}, "250 °C": {"prefactor_THz": 1.6, "log10_of_the_rate_per_second": {"r²SCAN": 6.4, "HSE06": 7.4, "DD-PBE0": 7.5, "HISS": 8.4, "HSE06, relaxed": 7.1}, "range_in_decades": 2.0}, "400 °C": {"prefactor_THz": 1.8, "log10_of_the_rate_per_second": {"r²SCAN": 7.7, "HSE06": 8.5, "DD-PBE0": 8.6, "HISS": 9.3, "HSE06, relaxed": 8.3}, "range_in_decades": 1.5}}}, {"hop": "the spare oxide ion moves on", "the_spare's_place_moves,_whichever_O_takes_it,_by_Å": 5.68, "saddles_on_the_way": 2, "film's_change": {"furthest_move": "O by 3.47 Å", "move_over_0.5_Å": "4 O", "bonds_broken": "2 In–O and 4 Zn–O", "bonds_made": "1 In–O and 6 Zn–O"}, "saddle": {"its_unstable_mode_moves_most": "O", "moving_O's_metals": "Zn at 1.85 Å (4 O), Zn at 1.91 Å (4 O), Zn at 2.02 Å (5 O)", "atoms_within_3.5_Å_of_the_moving_O_xyz": "O 0.00 0.00 0.00; Zn 1.48 -0.86 -0.72; Zn -0.20 1.88 0.26; Zn -0.88 -1.73 0.56; O 0.46 -2.62 -0.79; O 1.28 1.92 1.62; O -2.68 -0.94 0.00; O -0.78 -0.89 2.61; Zn -2.35 -0.04 1.82; O -1.93 1.78 1.42; Zn -2.41 -0.08 -1.79; In 0.68 0.52 2.96; O 1.67 -0.40 -2.61", "imaginary_wavenumber_cm⁻¹": 81}, "end": {"it_is": "an oxide ion", "its_anions": [{"atom": "O", "its_metals_(and_how_many_O_each_has)": "Zn at 1.91 Å (4 O), Zn at 1.99 Å (5 O), Zn at 2.01 Å (5 O), Zn at 2.20 Å (5 O)", "Bader_charge_e": -1.28}]}, "end_over_the_start_eV": {"r²SCAN": 0.09, "HSE06": 0.04, "DD-PBE0": 0.02, "HISS": -0.05, "HSE06, relaxed": 0.06}, "barrier_eV": {"r²SCAN": 0.76, "HSE06": 0.68, "DD-PBE0": 0.65, "HISS": 0.47, "HSE06, relaxed": 0.7}, "barrier's_range_across_methods": {"eV": 0.28, "percent_of_their_mean": 44}, "zero-point_change_eV": 0.09, "rates": {"100 °C": {"prefactor_THz": 0.032, "log10_of_the_rate_per_second": {"r²SCAN": 0.3, "HSE06": 1.3, "DD-PBE0": 1.7, "HISS": 4.1, "HSE06, relaxed": 1.1}, "range_in_decades": 3.8}, "250 °C": {"prefactor_THz": 0.048, "log10_of_the_rate_per_second": {"r²SCAN": 3.4, "HSE06": 4.1, "DD-PBE0": 4.4, "HISS": 6.1, "HSE06, relaxed": 4.0}, "range_in_decades": 2.7}, "400 °C": {"prefactor_THz": 0.058, "log10_of_the_rate_per_second": {"r²SCAN": 5.1, "HSE06": 5.7, "DD-PBE0": 5.9, "HISS": 7.2, "HSE06, relaxed": 5.5}, "range_in_decades": 2.1}}}], "barriers_of_the_other_hops_that_were_found,_in_r²SCAN_at_the_lower_cutoff_eV": [1.36, 1.44, 1.53, 1.57]}, {"charge": "0", "start": {"it_is": "a peroxide ion", "bonds": ["O–O at 1.489 Å"], "its_anions": [{"atom": "O", "its_metals_(and_how_many_O_each_has)": "Zn at 2.09 Å (4 O), Zn at 2.48 Å (5 O), In at 2.58 Å (6 O)", "Bader_charge_e": -0.66}, {"atom": "O", "its_metals_(and_how_many_O_each_has)": "Zn at 2.07 Å (4 O), In at 2.20 Å (6 O), In at 2.23 Å (6 O)", "Bader_charge_e": -0.75}]}, "other_charges'_lowest_forms,_with_electrons_at_the_conduction_edge": {"−1": {"away_Å": 8.0, "over_this_start,_with_that_move_but_no_barrier_eV": {"r²SCAN": -0.83, "HSE06": -0.83, "DD-PBE0": -1.23, "HISS": -1.29, "HSE06, relaxed": -0.9}}, "−2": {"away_Å": 8.1, "over_this_start,_with_that_move_but_no_barrier_eV": {"r²SCAN": -1.51, "HSE06": -1.97, "DD-PBE0": -2.76, "HISS": -2.87, "HSE06, relaxed": -2.07}}}, "search": "36 relaxations at neighbouring places, 14 NEBs and 19 saddles, some of which may be the same", "hops": [{"hop": "the O–O bond passes to another pair of O", "saddles_on_the_way": 1, "film's_change": {"furthest_move": "O by 1.14 Å", "move_over_0.5_Å": "1 O and 1 Zn", "bonds_made": "1 Zn–O"}, "saddle": {"its_unstable_mode_moves_most": "O", "bonds": ["O–O at 1.961 Å", "O–O at 1.906 Å"], "its_anions": [{"atom": "O", "its_metals_(and_how_many_O_each_has)": "Zn at 2.04 Å (5 O), Zn at 2.05 Å (5 O), In at 2.08 Å (6 O)", "Bader_charge_e": -1.02}, {"atom": "O", "its_metals_(and_how_many_O_each_has)": "Zn at 2.07 Å (4 O), Zn at 2.25 Å (5 O), In at 2.50 Å (6 O)", "Bader_charge_e": -0.67}, {"atom": "O", "its_metals_(and_how_many_O_each_has)": "Zn at 1.97 Å (4 O), In at 2.12 Å (6 O), In at 2.15 Å (6 O)", "Bader_charge_e": -1.02}], "moving_O's_metals": "Zn at 2.07 Å (4 O), Zn at 2.25 Å (5 O), In at 2.50 Å (6 O)", "atoms_within_3.5_Å_of_the_moving_O_xyz": "O 0.00 0.00 0.00; O 0.35 -1.68 0.84; O -0.38 1.89 -0.37; Zn 0.85 -0.93 -1.64; Zn -0.28 1.51 1.64; In 1.58 1.66 -1.00; Ga -2.49 -0.35 0.14; O -1.88 0.22 1.91; O -2.45 0.21 -1.62; O 0.90 0.48 2.83; O -0.52 -2.09 -2.17; O 2.83 1.02 0.62; O 2.62 -1.43 -0.92; O 1.26 0.54 -2.82; In -0.79 -1.55 2.66; In -0.56 -3.22 -0.30; Zn -1.97 2.08 -1.64; Zn 2.20 -2.36 0.84; O -2.54 -2.26 0.05", "imaginary_wavenumber_cm⁻¹": 300}, "end": {"it_is": "a peroxide ion", "bonds": ["O–O at 1.533 Å"], "its_anions": [{"atom": "O", "its_metals_(and_how_many_O_each_has)": "Zn at 2.02 Å (4 O), Zn at 2.13 Å (5 O), In at 2.24 Å (6 O)", "Bader_charge_e": -0.73}, {"atom": "O", "its_metals_(and_how_many_O_each_has)": "Zn at 2.00 Å (5 O), In at 2.19 Å (6 O)", "Bader_charge_e": -0.73}]}, "end_over_the_start_eV": {"r²SCAN": 0.1, "HSE06": 0.04, "DD-PBE0": 0.03, "HISS": -0.04, "HSE06, relaxed": 0.03}, "barrier_eV": {"r²SCAN": 0.53, "HSE06": 0.86, "DD-PBE0": 0.91, "HISS": 1.12, "HSE06, relaxed": 0.86}, "barrier's_range_across_methods": {"eV": 0.59, "percent_of_their_mean": 69}, "zero-point_change_eV": -0.02, "rates": {"100 °C": {"prefactor_THz": 4.1, "log10_of_the_rate_per_second": {"r²SCAN": 5.5, "HSE06": 1.0, "DD-PBE0": 0.4, "HISS": -2.4, "HSE06, relaxed": 1.0}, "range_in_decades": 8.0}, "250 °C": {"prefactor_THz": 3.7, "log10_of_the_rate_per_second": {"r²SCAN": 7.5, "HSE06": 4.3, "DD-PBE0": 3.8, "HISS": 1.8, "HSE06, relaxed": 4.3}, "range_in_decades": 5.7}, "400 °C": {"prefactor_THz": 3.5, "log10_of_the_rate_per_second": {"r²SCAN": 8.6, "HSE06": 6.1, "DD-PBE0": 5.8, "HISS": 4.2, "HSE06, relaxed": 6.1}, "range_in_decades": 4.4}}}], "barriers_of_the_other_hops_that_were_found,_in_r²SCAN_at_the_lower_cutoff_eV": [1.44, 1.44], "notes": ["In r²SCAN, HSE06, DD-PBE0, HISS and relaxed HSE06, another charge's lowest form lies under the top of every hop that was found, so it may sooner change its charge in a film that has free electrons. Doing so in place may take more."]}], "note_on_the_runs": "A run of rough relaxations has up to four, with the time of all and the steps of the longest.", "run_times": ["rough r²SCAN relaxations of a search, in our DFT code, 15 runs (157 atoms): 497 to 2,814 s each on 4 vCPUs (AMD EPYC, Intel Xeon).", "rough r²SCAN bands, with their saddles and descents, in our DFT code, 29 runs (157 atoms): 178 to 4,717 s each on 4 vCPUs (AMD EPYC, Intel Xeon).", "r²SCAN saddle search and single point, in our DFT code, 3 runs (157 atoms): 215 to 371 s each on 8 vCPUs (AMD EPYC).", "single points in HSE06, DD-PBE0, HISS, with the search for lower states, in our DFT code, 4 runs (157 atoms): 584 to 2,007 s each on 16 vCPUs (AMD EPYC, Intel Xeon).", "HSE06 saddle search and single point, in our DFT code, 3 runs (157 atoms): 26 to 31 s each on one H100.", "r²SCAN relaxation and single point, in our DFT code, 3 runs (157 atoms): 146 to 557 s each on 8 vCPUs (AMD EPYC, Intel Xeon).", "single points in HSE06, DD-PBE0, HISS, with the search for lower states, in our DFT code, 2 runs (157 atoms): 36 to 56 s each on one H100.", "HSE06 relaxation and single point, in our DFT code, 2 runs (157 atoms): 26 to 38 s each on one H100.", "the whole cell's rough r²SCAN force constants, by finite differences, in our DFT code, 4 runs (157 atoms): 8,760 to 10,819 s each on 4 vCPUs (AMD EPYC).", "the whole cell's rough r²SCAN force constants, by finite differences, in our DFT code (157 atoms): 158 s on one H100.", "HSE06 relaxation and single point, in our DFT code (157 atoms): 482 s on 16 vCPUs (AMD EPYC)."]}